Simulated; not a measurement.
{"series": "The wires of Al3Sc (L12) along [100]", "what_changes": "the diameter, and with it the cross-section's shape and any surplus element", "about": "These values are gathered from the members' own records, and the series may have further members that aren't given here. A pair of members is compared in the methods that have both. The methods disagree on it if two put it in opposite orders, each by more than any stated margin, and it's otherwise too close to tell if one is within that margin. Signs are counted likewise. A percentage is null where the mean size is within the margin. Agreement between methods doesn't show that they're right.", "quantities": [{"quantity": "the ballistic conductance per area along [100], in 1/(fΩ m²)", "methods_and_checks": ["Plane-wave DFT in VASP, for perfect, free-standing cuts through the crystal, relaxed in r²SCAN in their shortest repeat, and scaled to each other method's lattice. Sizes are nominal. The ballistic conductance counts the open channels at 300 K, and isn't a resistivity. It hasn't been checked against measurements."], "members": [{"member": "0.46 nm, of Al3Sc", "note": "It has moments in r²SCAN, unlike the bulk in these runs. r²SCAN tends to overestimate a metal's moments, so they may be too large or spurious.", "r²SCAN": 0.917, "PBEsol": 1.43, "RPBE": 0.975}, {"member": "0.65 nm, of Al6Sc2", "note": "In r²SCAN two starts ended in different states of the spins. ", "r²SCAN": 0.89, "PBEsol": 0.872, "RPBE": 0.843}, {"member": "0.80 nm, of Al9Sc3", "note": "In r²SCAN two starts ended in different states of the spins. ", "r²SCAN": 0.653, "PBEsol": 0.779, "RPBE": 0.765}, {"member": "0.92 nm, of Al12Sc4", "note": "In r²SCAN, PBEsol and RPBE the conductance changes by over half within 0.1 eV of the chemical potential, so a small error in the levels would move it much.", "r²SCAN": 0.299, "PBEsol": 0.332, "RPBE": 0.307}, {"member": "1.30 nm, of Al24Sc8", "r²SCAN": 0.336, "PBEsol": 0.35, "RPBE": 0.336}, {"member": "1.73 nm, of Al42Sc14", "r²SCAN": 0.34, "PBEsol": 0.338, "RPBE": 0.337}, {"member": "2.16 nm, of Al66Sc22", "r²SCAN": 0.365, "PBEsol": 0.369, "RPBE": 0.361}, {"member": "2.53 nm, of Al90Sc30", "r²SCAN": 0.362, "PBEsol": 0.362, "RPBE": 0.36}], "agreement": {"margin": 0.02, "all methods": {"on_each_member's_sign": {"agree": 8, "disagree": 0}, "on_each_pair's_order": {"agree": 22, "disagree": 0, "too_close_to_tell": 6}}, "PBEsol against r²SCAN": {"on_each_member's_sign": {"agree": 8, "disagree": 0}, "on_each_pair's_order": {"agree": 22, "disagree": 0, "too_close_to_tell": 6}, "mean_difference": 0.0837, "mean_absolute_difference_as_percent_of_the_mean_size": 17.1, "mean_absolute_difference_in_changes_between_members_as_percent_of_their_mean_size": 55.6}, "RPBE against r²SCAN": {"on_each_member's_sign": {"agree": 8, "disagree": 0}, "on_each_pair's_order": {"agree": 26, "disagree": 0, "too_close_to_tell": 2}, "mean_difference": 0.0152, "mean_absolute_difference_as_percent_of_the_mean_size": 5.6, "mean_absolute_difference_in_changes_between_members_as_percent_of_their_mean_size": 18.1}}}, {"quantity": "the excess energy over the bulk and any surplus element, for the nominal surface, in J/m²", "methods_and_checks": ["Plane-wave DFT in VASP, for perfect, free-standing cuts through the crystal, relaxed in r²SCAN in their shortest repeat, and scaled to each other method's lattice. Sizes are nominal. The ballistic conductance counts the open channels at 300 K, and isn't a resistivity. It hasn't been checked against measurements."], "members": [{"member": "0.46 nm, of Al3Sc", "note": "It has moments in r²SCAN, unlike the bulk in these runs. r²SCAN tends to overestimate a metal's moments, so they may be too large or spurious.", "r²SCAN": 1.82, "PBEsol": 1.89, "RPBE": 1.56}, {"member": "0.65 nm, of Al6Sc2", "note": "In r²SCAN two starts ended in different states of the spins. ", "r²SCAN": 1.73, "PBEsol": 1.8, "RPBE": 1.46}, {"member": "0.80 nm, of Al9Sc3", "note": "In r²SCAN two starts ended in different states of the spins. ", "r²SCAN": 1.77, "PBEsol": 1.84, "RPBE": 1.5}, {"member": "0.92 nm, of Al12Sc4", "note": "In r²SCAN, PBEsol and RPBE the conductance changes by over half within 0.1 eV of the chemical potential, so a small error in the levels would move it much.", "r²SCAN": 1.74, "PBEsol": 1.81, "RPBE": 1.47}, {"member": "1.30 nm, of Al24Sc8", "r²SCAN": 1.67, "PBEsol": 1.73, "RPBE": 1.41}, {"member": "1.73 nm, of Al42Sc14", "r²SCAN": 1.65, "PBEsol": 1.7, "RPBE": 1.39}, {"member": "2.16 nm, of Al66Sc22", "r²SCAN": 1.61, "PBEsol": 1.67, "RPBE": 1.36}, {"member": "2.53 nm, of Al90Sc30", "r²SCAN": 1.61, "PBEsol": 1.66, "RPBE": 1.35}], "agreement": {"margin": 0.03, "all methods": {"on_each_member's_sign": {"agree": 8, "disagree": 0}, "on_each_pair's_order": {"agree": 23, "disagree": 0, "too_close_to_tell": 5}}, "PBEsol against r²SCAN": {"on_each_member's_sign": {"agree": 8, "disagree": 0}, "on_each_pair's_order": {"agree": 23, "disagree": 0, "too_close_to_tell": 5}, "mean_difference": 0.0625, "mean_absolute_difference_as_percent_of_the_mean_size": 3.7, "mean_absolute_difference_in_changes_between_members_as_percent_of_their_mean_size": 10.8}, "RPBE against r²SCAN": {"on_each_member's_sign": {"agree": 8, "disagree": 0}, "on_each_pair's_order": {"agree": 23, "disagree": 0, "too_close_to_tell": 5}, "mean_difference": -0.263, "mean_absolute_difference_as_percent_of_the_mean_size": 15.4, "mean_absolute_difference_in_changes_between_members_as_percent_of_their_mean_size": 8.5}}}]}